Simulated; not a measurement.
{"formula": "Eu3Co2H12", "space_group": "P-3m1", "property": "magnetic ground state among collinear orders", "method": {"name": "r²SCAN", "program": "dft", "known_error": "On compounds whose moments are Eu's in our tests, it told rightly whether a magnet has a net moment or is an antiferromagnet in 40 of 65, gave a net moment to 25 of the 51 antiferromagnets, and gave moments to all 6 that have no magnetic order. Its competing phases and elements may have used any of our builds. Put on one zero, their energies agreed within 0.13 meV per atom in nine of ten, but about one magnetic run in fifty ended in another state."}, "notes": ["The moments are spins alone, and a site's is that within a sphere whose radius is about 0.4 of its atom's shortest bond.", "A label such as Eu1 counts that element's sites, in the structure's order.", "The polarisation is averaged over about 0.1 eV.", "r²SCAN can make the volume of a compound of divalent Eu 5% too small.", "r²SCAN can choose the wrong magnetic order in a metal."], "caution": "Some of these results are doubtful; see the notes after them.", "values": {"magnetic_order": "ferromagnetic", "kind_of_order_is_decided_in_this_method": true, "net_moment_μB_per_formula_unit": 21.0, "magnetisation_T": 1.45, "site_moments_μB": {"Eu1": 6.77, "Eu2": 6.59, "Co": 0.14}, "spin_polarisation_at_fermi_level_percent": 100, "whole_band_gap_of_the_insulating_spin_eV": 2.62, "list_of_orders": [{"order": "parallel spins", "energy_meV_per_magnetic_atom": 0}, {"order": "spins opposed in 1/6 of the Eu2–Eu2 pairs at 3.62 Å and 1/6 of the Eu1–Eu2 pairs at 4.08 Å", "energy_meV_per_magnetic_atom": 10.4}, {"order": "spins opposed in all of the Eu2–Eu2 pairs at 3.62 Å and none of the Eu1–Eu2 pairs at 4.08 Å", "energy_meV_per_magnetic_atom": 14.3}]}, "structure": {"cell": {"a": 4.894, "c": 8.162}, "sites": [["Eu", "1a", 0, 0, 0], ["Eu", "2d", "1/3", "2/3", 0.3614], ["Co", "2d", "1/3", "2/3", 0.7519], ["H", "6i", 0.1834, 0.8166, 0.6424], ["H", "6i", 0.4798, 0.5202, 0.8638]], "relaxed_in": "r²SCAN", "starting_structure": "a guess, made by putting other elements into another crystal's structure, and relaxing or resizing it with learned potentials"}, "ground_state": {"method": "r²SCAN", "program": "dft", "energy_above_hull_meV_per_atom": 0}, "notes_on_the_results": {"notes": ["By their coarse meshes of k-points, the list's energies can be several meV off.", "This is the lowest state found from ten collinear starts. The list's distances and energies, per Eu, are from rougher runs with fewer k-points, on the structure relaxed from parallel spins. With the full k-points, and relaxed only where that promised a gain, the best other state of short period (spins opposed in all of the Eu2–Eu2 pairs at 3.62 Å and none of Eu1–Eu2 at 4.08 Å) lies 14.3 meV per Eu higher. An order that turns over less often, as with two layers up and two down, or unevenly, as with one spin in four, lies closer to parallel spins, at +10.4 meV per Eu with the full k-points, but isn't counted as the best other state. The list leaves out further states, from +17.4 up.", "It is a half-metal, with its gap in the minority spin. r²SCAN puts europium's filled 4f states too high, which often closes a gap, and then makes its magnetic order and spin polarisation unreliable. In that functional the crystal's electrons nearly fill whole bands, so the real one may well be a semiconductor."]}}